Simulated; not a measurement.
{"formula": "CeAl4C4", "space_group": "I4/m", "property": "Bader charges", "method": {"name": "r²SCAN, with Bader's analysis of the density", "program": "our DFT code", "known_error": "In our tests on over 100 crystals, our DFT code's and VASP's mean charges of an element differed by 0.01 e in the median, and by about 0.3 e at most, in perchlorates, where our DFT code's match a calculation with all the electrons."}, "notes": ["A Bader charge is not an oxidation state: in a salt it's usually smaller, and in an alloy it also counts how the atoms share the space.", "Our own script averages the atoms' charges, and gives any maximum of the density on a bond between two like atoms of a non-metal or metalloid to those atoms.", "The remaining notes are on the crystal's structure and ground state.", "r²SCAN leaves the 4f electron of trivalent Ce at the Fermi level, which can make an insulator a metal. A partly filled 4f shell has several states in r²SCAN, and a calculation can end in one that is up to 0.1 eV per atom above the lowest."], "values": {"mean_charges_e": {"Ce": 1.85, "Al": 2.37, "C": -2.83}, "mean_basin_volumes_Å3": {"Ce": 17.1, "Al": 4.3, "C": 19.1}}, "structure": {"cell": {"a": 8.178, "c": 3.315}, "sites": [["Ce", "2a", 0, 0, 0], ["Al", "8h", 0.1807, 0.358, 0], ["C", "8h", 0.2479, 0.589, 0]], "relaxed_in": "r²SCAN", "starting_structure": "a guess, made by putting other elements into another crystal's structure, and relaxing or resizing it with learned potentials"}, "ground_state": {"method": "r²SCAN", "program": "our DFT code", "energy_above_hull_meV_per_atom": 20, "magnetic_order": "none"}, "notes_on_the_results": {"notes": ["The remaining notes are on the crystal's structure and ground state.", "At its size, the gap in r²SCAN is typically 20 to 40% too narrow, by our tests, and can be under half the real one."]}, "run_times": {"this_property": ["Our DFT code, r²SCAN single point with Bader charges (9 atoms, 375 k-points): 38 s on 4 vCPUs (Intel Xeon)."]}}